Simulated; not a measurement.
{"formula": "CsSb4F13", "space_group": "I-4", "property": "Bader charges", "method": {"name": "r²SCAN, with Bader's analysis of the density", "program": "our DFT code", "known_error": "In our tests on over 100 crystals, our DFT code's and VASP's mean charges of an element differed by 0.01 e in the median, and by about 0.3 e at most, in perchlorates, where our DFT code's match a calculation with all the electrons."}, "notes": ["A Bader charge is not an oxidation state: in a salt it's usually smaller, and in an alloy it also counts how the atoms share the space.", "Our own script averages the atoms' charges, and gives any maximum of the density on a bond between two like atoms of a non-metal or metalloid to those atoms.", "The values leave out spin–orbit coupling.", "The remaining notes are on the crystal's structure and ground state.", "The gap of a halide in r²SCAN is typically 25 to 35% too narrow, by our tests."], "values": {"mean_charges_e": {"Cs": 0.96, "Sb": 2.24, "F": -0.76}, "mean_basin_volumes_Å3": {"Cs": 35.3, "Sb": 18.5, "F": 15.5}}, "structure": {"cell": {"a": 9.582, "c": 6.833}, "sites": [["Cs", "2a", 0, 0, 0], ["Sb", "8g", 0.0175, 0.3023, 0.4923], ["F", "2c", 0, 0.5, 0.25], ["F", "8g", 0.0785, 0.3663, 0.9082], ["F", "8g", 0.0771, 0.8473, 0.6417], ["F", "8g", 0.1025, 0.7611, 0.2817]], "relaxed_in": "r²SCAN", "starting_structure": "a guess, made by putting other elements into another crystal's structure, and relaxing or resizing it with learned potentials"}, "ground_state": {"method": "r²SCAN", "program": "our DFT code", "energy_above_hull_meV_per_atom": 0, "magnetic_order": "none"}, "run_times": {"this_property": ["Our DFT code, r²SCAN single point with Bader charges (18 atoms, 160 k-points): 46 s on 4 vCPUs (Intel Xeon)."]}}